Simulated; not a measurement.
{"formula": "Ti10AlSb5", "space_group": "I422", "property": "Bader charges", "method": {"name": "r²SCAN, with Bader's analysis of the density", "program": "our DFT code", "known_error": "In our tests on over 100 crystals, our DFT code's and VASP's mean charges of an element differed by 0.01 e in the median, and by about 0.3 e at most, in perchlorates, where our DFT code's match a calculation with all the electrons."}, "notes": ["Sites are numbered by element in the order of the structure's list, and are given only where an element's atoms differ by 0.05 e or more.", "A Bader charge is not an oxidation state: in a salt it's usually smaller, and in an alloy it also counts how the atoms share the space.", "Our own script averages the atoms' charges, and gives any maximum of the density on a bond between two like atoms of a non-metal or metalloid to those atoms.", "Electrons between the atoms, as in an electride, count as an atom's unless the density has a maximum there.", "The values leave out spin–orbit coupling."], "caution": "The crystal's structure or ground state is in some doubt; see the notes after the results.", "structure": {"cell": {"a": 10.484, "c": 5.283}, "sites": [["Ti", "4c", 0, 0.5, 0], ["Ti", "16k", 0.0762, 0.2226, 0.2403], ["Al", "2a", 0, 0, 0], ["Sb", "2b", 0, 0, 0.5], ["Sb", "8j", 0.1634, 0.6634, 0.25]], "relaxed_in": "r²SCAN", "starting_structure": "a guess, made by putting other elements into another crystal's structure, and relaxing or resizing it with learned potentials"}, "values": {"mean_charges_e": {"Ti": 0.94, "Al": -0.52, "Sb": -1.78}, "charges_of_unlike_sites_e": {"Ti1": 0.86, "Ti2": 0.96, "Sb1": -2.08, "Sb2": -1.7}, "mean_basin_volumes_Å3": {"Ti": 12.9, "Al": 17.6, "Sb": 28.7}}, "ground_state": {"method": "r²SCAN", "program": "our DFT code", "energy_above_hull_meV_per_atom": 0, "magnetic_order": "ferromagnetic", "kind_of_order_is_decided_in_this_method": false}, "notes_on_the_results": {"notes": ["The remaining notes are on the crystal's structure and ground state.", "The magnetic order is undecided, since the lowest states are too close to rank with confidence. DFT often gives a metal weak moments that the real one lacks, so this one's may not be real."]}, "run_times": {"this_property": ["Our DFT code, r²SCAN single point with Bader charges (16 atoms, 320 k-points, spin-polarised): 1.8 min on 16 vCPUs (AMD EPYC)."]}}